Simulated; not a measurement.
{"formula": "SbS2", "space_group": "P2_1", "property": "Bader charges", "method": {"name": "r²SCAN+rVV10, with Bader's analysis of the density", "program": "our DFT code", "known_error": "In our tests on over 100 crystals, our DFT code's and VASP's mean charges of an element differed by 0.01 e in the median, and by about 0.3 e at most, in perchlorates, where our DFT code's match a calculation with all the electrons."}, "notes": ["Sites are numbered by element in the order of the structure's list, and are given only where an element's atoms differ by 0.05 e or more.", "A Bader charge is not an oxidation state: in a salt it's usually smaller, and in an alloy it also counts how the atoms share the space.", "Our own script averages the atoms' charges, and gives any maximum of the density on a bond between two like atoms of a non-metal or metalloid to those atoms.", "The values leave out spin–orbit coupling.", "The remaining notes are on the crystal's structure and ground state.", "The gap in r²SCAN+rVV10 is typically 20 to 30% too narrow, by our tests."], "structure": {"cell": {"a": 7.214, "b": 10.329, "c": 8.07, "beta": 106.3}, "sites": [["Sb", "2a", 0.0103, 0, 0.131], ["Sb", "2a", 0.087, 0.0069, 0.6484], ["Sb", "2a", 0.3257, 0.763, 0.4566], ["Sb", "2a", 0.3993, 0.7649, 0.9697], ["S", "2a", 0.0726, 0.7692, 0.628], ["S", "2a", 0.0757, 0.7683, 0.1576], ["S", "2a", 0.2363, 0.4683, 0.1707], ["S", "2a", 0.2517, 0.4816, 0.7022], ["S", "2a", 0.3271, 0.998, 0.9471], ["S", "2a", 0.3293, -0.0002, 0.4702], ["S", "2a", 0.346, 0.2834, 0.1983], ["S", "2a", 0.3624, 0.2969, 0.7269]], "relaxed_in": "r²SCAN+rVV10", "starting_structure": "a guess, made by putting other elements into another crystal's structure, and relaxing or resizing it with learned potentials"}, "values": {"mean_charges_e": {"Sb": 1.25, "S": -0.63}, "charges_of_unlike_sites_e": {"Sb1": 1.25, "Sb2": 1.28, "Sb3": 1.27, "Sb4": 1.23, "S1": -0.86, "S2": -0.85, "S3": -0.43, "S4": -0.42, "S5": -0.83, "S6": -0.82, "S7": -0.4, "S8": -0.42}, "mean_basin_volumes_Å3": {"Sb": 21.8, "S": 25.2}}, "ground_state": {"method": "r²SCAN+rVV10", "program": "our DFT code", "energy_above_hull_meV_per_atom": 21, "magnetic_order": "none"}, "notes_on_the_results": {"notes": ["The remaining notes are on the crystal's structure and ground state.", "Another structure of this formula, one built by analogy with a form of BiS₂, in space group C2/m, whose strongest bonds, judged by their lengths, form layers, lies 14 meV per atom below the crystal."]}, "run_times": {"this_property": ["Our DFT code, r²SCAN+rVV10 single point with Bader charges (24 atoms, 72 k-points): 28 s on 16 vCPUs (AMD EPYC)."]}}